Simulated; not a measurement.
{"formula": "P2Se2O9", "space_group": "Cc", "property": "infrared spectrum", "method": {"name": "r²SCAN, from the harmonic vibrations at Γ and the Born charges", "program": "dft", "known_error": "In our tests of r²SCAN on 200 measured infrared and Raman lines of 41 crystals, half of the frequencies were within 1.6% and nine in ten within 7%, soft ones worst, but no intensity was compared with a measurement."}, "notes": ["By symmetry, the optical modes are 37A′ + 38A″, seen in both Raman and infrared spectra.", "Only a few kinds of bond are examined in naming a mode's motion, so it may also stretch others.", "The lines are at their harmonic, transverse frequencies. Stability away from Γ wasn't calculated. Intensities are areas, averaged over directions and for a mole of the formula as it's written. A relative one has the largest as 100. Brackets give the direction of the field that is absorbed. Only the main shares of the kinetic energy are given.", "The remaining notes are on the crystal's structure and ground state.", "The gap in r²SCAN is typically 20 to 30% too narrow, by our tests."], "structure": {"cell": {"a": 5.175, "b": 13.237, "c": 9.312, "beta": 103.19}, "sites": [["P", "4a", 0, 0.0973, 0], ["P", "4a", 0.066, 0.1876, 0.5842], ["Se", "4a", 0.0278, 0.4627, 0.0449], ["Se", "4a", 0.2495, 0.1985, 0.2936], ["O", "4a", 0.01, 0.204, 0.9454], ["O", "4a", 0.0151, 0.1863, 0.4085], ["O", "4a", 0.0384, 0.2922, 0.6418], ["O", "4a", 0.0669, 0.0952, 0.1736], ["O", "4a", 0.1979, 0.027, 0.947], ["O", "4a", 0.2181, 0.4466, 0.4419], ["O", "4a", 0.3513, 0.1473, 0.6399], ["O", "4a", 0.3644, 0.3861, 0.1244], ["O", "4a", 0.4888, 0.1071, 0.3776]], "relaxed_in": "r²SCAN", "starting_structure": "a guess, made by putting other elements into another crystal's structure, and relaxing or resizing it with learned potentials"}, "values": {"infrared_active_lines": 75, "strongest_line_cm-1": 925, "its_intensity_km_per_mol": 2580, "total_intensity_km_per_mol": 17261, "highest_polar_longitudinal_frequency_cm-1": 1210, "lines": [{"frequency_cm-1": 57, "symmetry": "A″ (∥ b)", "relative_intensity": 0, "raman_active": true, "kinetic_energy": "Se 62%, O 25%"}, {"frequency_cm-1": 62, "symmetry": "A′ (⊥ b)", "relative_intensity": 5, "raman_active": true, "kinetic_energy": "O 50%, Se 37%"}, {"frequency_cm-1": 77, "symmetry": "A′ (⊥ b)", "relative_intensity": 10, "raman_active": true, "kinetic_energy": "Se 58%, O 40%"}, {"frequency_cm-1": 88, "symmetry": "A″ (∥ b)", "relative_intensity": 0, "raman_active": true, "kinetic_energy": "O 67%, Se 27%"}, {"frequency_cm-1": 106, "symmetry": "A″ (∥ b)", "relative_intensity": 0, "raman_active": true, "kinetic_energy": "O 79%, Se 17%", "motion": "turns PO₄ groups"}, {"frequency_cm-1": 107, "symmetry": "A′ (⊥ b)", "relative_intensity": 16, "raman_active": true, "kinetic_energy": "Se 63%, O 33%"}, {"frequency_cm-1": 128, "symmetry": "A″ (∥ b)", "relative_intensity": 0, "raman_active": true, "kinetic_energy": "O 51%, Se 37%"}, {"frequency_cm-1": 133, "symmetry": "A″ (∥ b)", "relative_intensity": 8, "raman_active": true, "kinetic_energy": "Se 53%, O 42%"}, {"frequency_cm-1": 138, "symmetry": "A′ (⊥ b)", "relative_intensity": 2, "raman_active": true, "kinetic_energy": "O 74%, Se 20%", "motion": "turns PO₄ groups"}, {"frequency_cm-1": 161, "symmetry": "A′ (⊥ b)", "relative_intensity": 2, "raman_active": true, "kinetic_energy": "O 79%, P 18%", "motion": "shifts PO₄ groups"}, {"frequency_cm-1": 167, "symmetry": "A″ (∥ b)", "relative_intensity": 0, "raman_active": true, "kinetic_energy": "O 63%, Se 25%"}, {"frequency_cm-1": 171, "symmetry": "A″ (∥ b)", "relative_intensity": 16, "raman_active": true, "kinetic_energy": "O 68%, Se 20%"}, {"frequency_cm-1": 177, "symmetry": "A′ (⊥ b)", "relative_intensity": 42, "raman_active": true, "kinetic_energy": "O 57%, Se 26%, P 16%"}, {"frequency_cm-1": 188, "symmetry": "A″ (∥ b)", "relative_intensity": 0, "raman_active": true, "kinetic_energy": "O 72%, P 17%", "motion": "shifts PO₄ groups"}, {"frequency_cm-1": 194, "symmetry": "A′ (⊥ b)", "relative_intensity": 20, "raman_active": true, "kinetic_energy": "O 76%, Se 19%"}, {"frequency_cm-1": 199, "symmetry": "A′ (⊥ b)", "relative_intensity": 11, "raman_active": true, "kinetic_energy": "O 64%, Se 32%"}, {"frequency_cm-1": 210, "symmetry": "A″ (∥ b)", "relative_intensity": 7, "raman_active": true, "kinetic_energy": "O 69%, Se 21%"}, {"frequency_cm-1": 210, "symmetry": "A′ (⊥ b)", "relative_intensity": 10, "raman_active": true, "kinetic_energy": "O 60%, Se 25%, P 15%"}, {"frequency_cm-1": 212, "symmetry": "A″ (∥ b)", "relative_intensity": 10, "raman_active": true, "kinetic_energy": "O 72%, Se 24%"}, {"frequency_cm-1": 217, "symmetry": "A′ (⊥ b)", "relative_intensity": 3, "raman_active": true, "kinetic_energy": "O 56%, Se 32%"}, {"frequency_cm-1": 223, "symmetry": "A′ (⊥ b)", "relative_intensity": 0, "raman_active": true, "kinetic_energy": "O 80%", "motion": "turns PO₄ groups"}, {"frequency_cm-1": 225, "symmetry": "A″ (∥ b)", "relative_intensity": 13, "raman_active": true, "kinetic_energy": "O 68%, Se 18%"}, {"frequency_cm-1": 234, "symmetry": "A″ (∥ b)", "relative_intensity": 0, "raman_active": true, "kinetic_energy": "O 65%, Se 21%"}, {"frequency_cm-1": 244, "symmetry": "A′ (⊥ b)", "relative_intensity": 9, "raman_active": true, "kinetic_energy": "O 59%, Se 33%"}, {"frequency_cm-1": 248, "symmetry": "A″ (∥ b)", "relative_intensity": 1, "raman_active": true, "kinetic_energy": "O 53%, Se 38%"}, {"frequency_cm-1": 269, "symmetry": "A′ (⊥ b)", "relative_intensity": 10, "raman_active": true, "kinetic_energy": "O 73%, P 16%"}, {"frequency_cm-1": 277, "symmetry": "A″ (∥ b)", "relative_intensity": 0, "raman_active": true, "kinetic_energy": "O 63%, Se 25%"}, {"frequency_cm-1": 284, "symmetry": "A′ (⊥ b)", "relative_intensity": 3, "raman_active": true, "kinetic_energy": "Se 48%, O 47%"}, {"frequency_cm-1": 301, "symmetry": "A″ (∥ b)", "relative_intensity": 0, "raman_active": true, "kinetic_energy": "O 48%, Se 39%"}, {"frequency_cm-1": 313, "symmetry": "A′ (⊥ b)", "relative_intensity": 12, "raman_active": true, "kinetic_energy": "O 71%, Se 28%"}, {"frequency_cm-1": 338, "symmetry": "A′ (⊥ b)", "relative_intensity": 1, "raman_active": true, "kinetic_energy": "O 90%"}, {"frequency_cm-1": 339, "symmetry": "A″ (∥ b)", "relative_intensity": 0, "raman_active": true, "kinetic_energy": "O 74%, Se 18%"}, {"frequency_cm-1": 348, "symmetry": "A″ (∥ b)", "relative_intensity": 0, "raman_active": true, "kinetic_energy": "O 92%"}, {"frequency_cm-1": 360, "symmetry": "A″ (∥ b)", "relative_intensity": 1, "raman_active": true, "kinetic_energy": "O 95%", "motion": "bends PO₄ groups"}, {"frequency_cm-1": 361, "symmetry": "A′ (⊥ b)", "relative_intensity": 0, "raman_active": true, "kinetic_energy": "O 92%"}, {"frequency_cm-1": 372, "symmetry": "A′ (⊥ b)", "relative_intensity": 1, "raman_active": true, "kinetic_energy": "O 91%", "motion": "bends PO₄ groups"}, {"frequency_cm-1": 382, "symmetry": "A″ (∥ b)", "relative_intensity": 0, "raman_active": true, "kinetic_energy": "O 67%, Se 28%"}, {"frequency_cm-1": 412, "symmetry": "A′ (⊥ b)", "relative_intensity": 5, "raman_active": true, "kinetic_energy": "O 91%", "motion": "bends PO₄ groups"}, {"frequency_cm-1": 416, "symmetry": "A″ (∥ b)", "relative_intensity": 0, "raman_active": true, "kinetic_energy": "O 85%", "motion": "bends PO₄ groups"}, {"frequency_cm-1": 423, "symmetry": "A′ (⊥ b)", "relative_intensity": 3, "raman_active": true, "kinetic_energy": "O 84%", "motion": "bends PO₄ groups"}, {"frequency_cm-1": 429, "symmetry": "A″ (∥ b)", "relative_intensity": 0, "raman_active": true, "kinetic_energy": "O 90%", "motion": "bends PO₄ groups"}, {"frequency_cm-1": 455, "symmetry": "A′ (⊥ b)", "relative_intensity": 9, "raman_active": true, "kinetic_energy": "O 83%", "motion": "bends PO₄ groups"}, {"frequency_cm-1": 462, "symmetry": "A″ (∥ b)", "relative_intensity": 0, "raman_active": true, "kinetic_energy": "O 77%", "motion": "bends PO₄ groups"}, {"frequency_cm-1": 474, "symmetry": "A′ (⊥ b)", "relative_intensity": 6, "raman_active": true, "kinetic_energy": "O 76%, P 18%"}, {"frequency_cm-1": 476, "symmetry": "A″ (∥ b)", "relative_intensity": 2, "raman_active": true, "kinetic_energy": "O 76%"}, {"frequency_cm-1": 512, "symmetry": "A″ (∥ b)", "relative_intensity": 3, "raman_active": true, "kinetic_energy": "O 83%, P 16%", "motion": "bends PO₄ groups"}, {"frequency_cm-1": 516, "symmetry": "A′ (⊥ b)", "relative_intensity": 2, "raman_active": true, "kinetic_energy": "O 85%", "motion": "bends PO₄ groups"}, {"frequency_cm-1": 534, "symmetry": "A′ (⊥ b)", "relative_intensity": 0, "raman_active": true, "kinetic_energy": "O 75%, P 22%", "motion": "bends PO₄ groups"}, {"frequency_cm-1": 535, "symmetry": "A″ (∥ b)", "relative_intensity": 0, "raman_active": true, "kinetic_energy": "O 75%, P 22%", "motion": "bends PO₄ groups"}, {"frequency_cm-1": 556, "symmetry": "A′ (⊥ b)", "relative_intensity": 7, "raman_active": true, "kinetic_energy": "O 77%, P 22%", "motion": "bends PO₄ groups"}, {"frequency_cm-1": 563, "symmetry": "A′ (⊥ b)", "relative_intensity": 2, "raman_active": true, "kinetic_energy": "O 74%, P 25%", "motion": "bends PO₄ groups"}, {"frequency_cm-1": 564, "symmetry": "A″ (∥ b)", "relative_intensity": 0, "raman_active": true, "kinetic_energy": "O 76%, P 21%", "motion": "bends PO₄ groups"}, {"frequency_cm-1": 578, "symmetry": "A″ (∥ b)", "relative_intensity": 0, "raman_active": true, "kinetic_energy": "O 81%, P 16%", "motion": "bends PO₄ groups"}, {"frequency_cm-1": 604, "symmetry": "A′ (⊥ b)", "relative_intensity": 0, "raman_active": true, "kinetic_energy": "O 80%, P 16%", "motion": "bends PO₄ groups"}, {"frequency_cm-1": 609, "symmetry": "A″ (∥ b)", "relative_intensity": 6, "raman_active": true, "kinetic_energy": "O 72%, P 22%", "motion": "bends PO₄ groups"}, {"frequency_cm-1": 609, "symmetry": "A′ (⊥ b)", "relative_intensity": 12, "raman_active": true, "kinetic_energy": "O 73%, P 21%", "motion": "bends PO₄ groups"}, {"frequency_cm-1": 621, "symmetry": "A″ (∥ b)", "relative_intensity": 8, "raman_active": true, "kinetic_energy": "O 80%, P 16%", "motion": "bends PO₄ groups"}, {"frequency_cm-1": 673, "symmetry": "A′ (⊥ b)", "relative_intensity": 11, "raman_active": true, "kinetic_energy": "O 85%", "motion": "stretches Se–O"}, {"frequency_cm-1": 685, "symmetry": "A″ (∥ b)", "relative_intensity": 11, "raman_active": true, "kinetic_energy": "O 81%", "motion": "stretches Se–O"}, {"frequency_cm-1": 824, "symmetry": "A′ (⊥ b)", "relative_intensity": 77, "raman_active": true, "kinetic_energy": "O 66%, P 33%", "motion": "stretches P–O antisymmetrically"}, {"frequency_cm-1": 870, "symmetry": "A″ (∥ b)", "relative_intensity": 3, "raman_active": true, "kinetic_energy": "O 78%, P 21%", "motion": "stretches P–O"}, {"frequency_cm-1": 902, "symmetry": "A′ (⊥ b)", "relative_intensity": 15, "raman_active": true, "kinetic_energy": "O 68%, P 31%", "motion": "stretches P–O antisymmetrically"}, {"frequency_cm-1": 921, "symmetry": "A″ (∥ b)", "relative_intensity": 3, "raman_active": true, "kinetic_energy": "O 53%, P 45%", "motion": "stretches P–O antisymmetrically"}, {"frequency_cm-1": 925, "symmetry": "A′ (⊥ b)", "relative_intensity": 100, "raman_active": true, "kinetic_energy": "O 62%, P 37%", "motion": "stretches P–O antisymmetrically"}, {"frequency_cm-1": 929, "symmetry": "A″ (∥ b)", "relative_intensity": 73, "raman_active": true, "kinetic_energy": "O 62%, P 36%", "motion": "stretches P–O antisymmetrically"}, {"frequency_cm-1": 931, "symmetry": "A′ (⊥ b)", "relative_intensity": 20, "raman_active": true, "kinetic_energy": "O 84%, P 15%", "motion": "stretches P–O"}, {"frequency_cm-1": 942, "symmetry": "A″ (∥ b)", "relative_intensity": 0, "raman_active": true, "kinetic_energy": "O 95%", "motion": "stretches P–O"}, {"frequency_cm-1": 977, "symmetry": "A″ (∥ b)", "relative_intensity": 0, "raman_active": true, "kinetic_energy": "O 60%, P 40%", "motion": "stretches P–O antisymmetrically"}, {"frequency_cm-1": 978, "symmetry": "A′ (⊥ b)", "relative_intensity": 6, "raman_active": true, "kinetic_energy": "O 58%, P 42%", "motion": "stretches P–O antisymmetrically"}, {"frequency_cm-1": 999, "symmetry": "A′ (⊥ b)", "relative_intensity": 4, "raman_active": true, "kinetic_energy": "O 88%", "motion": "stretches P–O"}, {"frequency_cm-1": 1002, "symmetry": "A″ (∥ b)", "relative_intensity": 1, "raman_active": true, "kinetic_energy": "O 86%", "motion": "stretches P–O"}, {"frequency_cm-1": 1083, "symmetry": "A′ (⊥ b)", "relative_intensity": 20, "raman_active": true, "kinetic_energy": "O 63%, P 36%", "motion": "stretches P–O antisymmetrically"}, {"frequency_cm-1": 1114, "symmetry": "A″ (∥ b)", "relative_intensity": 3, "raman_active": true, "kinetic_energy": "O 57%, P 43%", "motion": "stretches P–O antisymmetrically"}, {"frequency_cm-1": 1128, "symmetry": "A′ (⊥ b)", "relative_intensity": 4, "raman_active": true, "kinetic_energy": "O 58%, P 41%", "motion": "stretches P–O antisymmetrically"}, {"frequency_cm-1": 1150, "symmetry": "A″ (∥ b)", "relative_intensity": 35, "raman_active": true, "kinetic_energy": "O 60%, P 40%", "motion": "stretches P–O antisymmetrically"}]}, "ground_state": {"method": "r²SCAN", "program": "dft", "energy_above_hull_meV_per_atom": 36, "magnetic_order": "none"}, "notes_on_the_results": {"notes": ["The Born charges, as means over directions and each element's atoms, are 4.46 for P, 5.00 for Se and −2.10 for O. A line's dipole needn't follow from the mean Born charges, since their principal values run from 3.21 to 5.72 for P, from 2.92 to 6.73 for Se and from −4.55 to −0.75 for O."]}, "run_times": {"this_property": ["r²SCAN DFPT Γ-point phonons, permittivity and Born charges with their ground state (26 atoms, 45 k-points, further k-points of its own for the field's response): 67 s on 16 vCPUs (AMD EPYC)."]}}